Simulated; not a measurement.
{"material": "Pbcm TlF(100) on R-3 ZnSnF₆(01-12)", "family": "junctions of semiconductors and insulators", "design": {"substrate": "ZnSnF6", "film": "TlF", "fit": 1}, "method": "One abrupt interface between two stoichiometric slabs in vacuum, at 0 K, with the film strained to the substrate. Indices are on the axes of each space group's standard setting. Each crystal was relaxed beforehand in r²SCAN+rVV10 in VASP. The learned potential PET-MAD ranked its faces and endings, and with D3 chose the arrangement, and but for magnetic metals and some other magnets set the film's thinning and inner displacements and each slab's far face, which DFT holds as they are. r²SCAN+rVV10 in our DFT code (PAW, 480 eV, dipole correction) relaxed up to 6 Å on each side of the interface, and the same atoms of each slab alone, for up to three pairs of endings. The values are those of the pair with the highest work of separation less the cost of its two cuts, which is the potential's less what the bare slabs gain in DFT. Band edges are those of the unstrained bulk crystals in HSE06, plus any spin–orbit shift from r²SCAN in VASP, lined up by the atoms' potentials in each slab's middle, and followed to the interface along any field there.", "check_against_measurements": {"summary": "The valence offsets were compared with published measurements on 103 pairs, whatever face was measured, and the conduction offsets on 40, many of them derived from measured gaps. They were 0.91 and 0.93 eV off (root mean square). Half of the valence offsets were within 0.38 eV, but 19 missed by over 1 eV, and the worst by 3.9 eV. Sorted afterwards, those with a face that is said to be made neutral by a partly filled plane, or with a warning of a field, did no better than predicting no change, and those with a gap of over 6 eV were about 1.2 eV off. The work and the dipole are unchecked. About a fifth of the library was added after this comparison: most of its magnets, ordered alloys and semimetals, every crystal of over 24 atoms, and those with Pr, Nd or a noble gas.", "properties": {"valence offset": {"bar": "missed, with a mean error in a change of 0.92 eV, against a bar of 0.35 and 1.76 for predicting no change", "least_change_taken_as_resolved": "0.95 eV"}, "conduction offset": {"bar": "missed, with a mean error in a change of 0.70 eV, against a bar of 0.35 and 1.42 for predicting no change", "least_change_taken_as_resolved": "0.95 eV"}}}, "known_limit": "Our DFT code often warns that a k-mesh, which is shifted off Γ, lacks the crystal's symmetry. For 107 bulk crystals with that warning, the HSE06 gaps were within 0.1 eV of VASP's. Its effect on the slabs is untested.", "warnings": ["Nothing tests how far the two crystals would react in time, or whether this interface could be grown. Other faces, endings or oxygen contents can give very different values."], "caution": "Some of these results are doubtful; see the notes after them.", "substrate": {"formula": "ZnSnF6", "space_group": "R-3", "lattice_lengths_A": [5.0, 5.0, 13.991], "face": "(01-12)", "cells_in_the_ending": 1, "outer_planes_before_relaxing": "F, F₂ at 1.3 Å, ZnSn at 1.8 Å, F₂ at 2.4 Å (the cut goes through a plane of F₂, and leaves it partly filled, with F)", "on_the_relaxed_bare_face": "each element's outermost atom lies at a depth of 0.0 Å for F, 1.7 Å for Sn and 2.0 Å for Zn", "hse06_gap_eV": 6.33, "r2scan_rvv10_gap_without_spin_orbit_coupling_eV": 4.55, "spin_orbit_coupling_included": true, "bare_ionisation_energy_eV": 11.96, "bare_electron_affinity_eV": 5.64}, "film": {"formula": "TlF", "space_group": "Pbcm", "lattice_lengths_A": [6.046, 5.356, 5.044], "face": "(100)", "cells_in_the_ending": 1, "outer_planes_before_relaxing": "Tl₂, F₂ at 0.8 Å, F₂ at 2.4 Å", "on_the_relaxed_bare_face": "each element's outermost atom lies at a depth of 0.0 Å for Tl and 0.8 Å for F", "note": "The lattice lengths are the unstrained crystal's, and the bare levels the strained film's.", "hse06_gap_eV": 3.49, "r2scan_rvv10_gap_without_spin_orbit_coupling_eV": 3.12, "spin_orbit_coupling_included": true, "bare_ionisation_energy_eV": 6.09, "bare_electron_affinity_eV": 2.59}, "fit": "1 cell of TlF(100) on 1 of ZnSnF₆(01-12), with [001] along [2-1-10], in 27.4 Å² and 64 atoms; the film is strained by +2.4% and −0.9% in the plane and +0.0% along its normal", "values": {"valence_offset_eV": 5.6, "conduction_offset_eV": 2.77, "work_of_separation_J_per_m2": 0.24, "shortest_distance_across_A": 2.9, "interface_dipole_eV": -0.27, "alignment": "staggered (type II), with the lower conduction edge in ZnSnF₆ and the higher valence edge in TlF"}, "standard_errors": {}, "definitions": {"valence_offset_eV": "The film's valence edge less the substrate's.", "conduction_offset_eV": "The film's conduction edge less the substrate's.", "work_of_separation_J_per_m2": "The energy to part the interface into two relaxed slabs, with the film still strained.", "shortest_distance_across_A": "The shortest distance between an atom of the substrate and one of the film.", "interface_dipole_eV": "How far joining raises the film's levels against the substrate's, from where a common vacuum level puts them."}, "search": ["the learned potential PET-MAD, with D3's dispersion, relaxed 32 placings, and has a work of separation of 0.47 J/m² for this one", "ZnSnF₆ ends, before relaxing and in one cell of its face, in F, F₂ at 1.3 Å, ZnSn at 1.8 Å, F₂ at 2.4 Å (the cut goes through a plane of F₂, and leaves it partly filled, with F)", "TlF ends, before relaxing and in one cell of its face, in Tl₂, F₂ at 0.8 Å, F₂ at 2.4 Å"], "other_endings": [], "bonding": "shortest distance across 2.90 Å (F–F, the film's atom first); contacts within 1.17 times their covalent radii and 0.7 Å of both atoms' shortest: none", "structure": {"cell_A": [[5.0, 0.0, 0.0], [0.0, 5.485, 0.0], [0.0, 0.0, 50.4]], "symbols": "F F F Zn Sn F F F F F F Zn Sn F F F F F F Zn Sn F F F F F F Zn Sn F F F F F F Zn Sn F F F Tl Tl F F F F Tl Tl Tl Tl F F F F Tl Tl Tl Tl F F F F Tl Tl", "substrate_atoms": 40, "positions_from_the_learned_potential_A": [[3.21, 4.76, 7.28], [1.49, 2.9, 8.53], [0.85, 0.16, 8.59], [0.01, 1.8, 9.23], [2.48, 4.57, 9.02], [4.04, 3.46, 9.61], [3.37, 0.79, 9.62], [1.83, 4.37, 10.9], [0.79, 1.62, 11.04], [4.13, 5.19, 12.27], [3.41, 2.42, 12.28], [2.5, 4.13, 12.83], [5.0, 1.39, 12.83], [1.61, 0.37, 13.37], [0.87, 3.08, 13.38], [4.26, 1.16, 14.65], [3.24, 3.89, 14.69], [1.63, 1.98, 15.96], [0.89, 4.69, 15.97], [5.0, 0.93, 16.51], [2.5, 3.67, 16.51], [4.11, 2.65, 17.05], [3.37, 5.36, 17.06], [1.76, 3.44, 18.33], [0.74, 0.69, 18.37], [4.13, 4.26, 19.65], [3.39, 1.48, 19.65], [2.49, 3.2, 20.18], [0.0, 0.46, 20.16], [1.56, 4.89, 20.8], [0.9, 2.11, 20.8], [4.2, 0.24, 21.98], [3.23, 2.96, 22.14], [1.67, 1.01, 23.47], [0.98, 3.81, 23.49], [4.99, 5.48, 23.73], [2.58, 2.72, 23.98], [4.18, 1.63, 24.49], [3.55, 4.39, 24.54], [1.9, 2.54, 25.77], [4.37, 0.2, 43.12], [1.87, 2.83, 43.12], [4.37, 3.29, 42.36], [1.87, 5.23, 42.37], [1.87, 2.5, 40.7], [4.38, 0.55, 40.7], [1.87, 0.09, 39.95], [4.37, 2.96, 39.95], [4.37, 0.2, 37.05], [1.87, 2.83, 37.05], [4.37, 3.28, 36.31], [1.87, 5.24, 36.3], [1.87, 2.5, 34.64], [4.37, 0.54, 34.64], [1.87, 0.08, 33.89], [4.37, 2.95, 33.89], [4.37, 0.24, 30.97], [1.87, 2.82, 31.03], [4.37, 3.32, 30.37], [1.87, 5.2, 30.32], [1.87, 2.44, 28.72], [4.36, 0.53, 28.62], [1.87, 0.09, 27.83], [4.38, 2.97, 27.87]], "relaxed_positions_A": [[3.21, 4.76, 7.28], [1.49, 2.9, 8.53], [0.85, 0.16, 8.59], [0.01, 1.8, 9.23], [2.48, 4.57, 9.02], [4.04, 3.46, 9.61], [3.37, 0.79, 9.62], [1.83, 4.37, 10.9], [0.79, 1.62, 11.04], [4.13, 5.19, 12.27], [3.41, 2.42, 12.28], [2.5, 4.13, 12.83], [5.0, 1.39, 12.83], [1.61, 0.37, 13.37], [0.87, 3.08, 13.38], [4.26, 1.16, 14.65], [3.24, 3.89, 14.69], [1.63, 1.98, 15.96], [0.89, 4.69, 15.97], [5.0, 0.93, 16.51], [2.5, 3.67, 16.51], [4.11, 2.65, 17.05], [3.37, 5.36, 17.06], [1.76, 3.44, 18.33], [0.74, 0.69, 18.37], [4.13, 4.26, 19.65], [3.39, 1.48, 19.65], [2.51, 3.2, 20.23], [-0.0, 0.46, 20.17], [1.59, 4.92, 20.73], [0.87, 2.14, 20.74], [4.24, 0.23, 21.98], [3.21, 2.95, 22.13], [1.67, 1.04, 23.41], [1.0, 3.84, 23.42], [5.03, 5.5, 23.79], [2.56, 2.74, 23.99], [4.18, 1.66, 24.44], [3.55, 4.4, 24.48], [1.81, 2.55, 25.73], [4.35, 0.22, 43.07], [1.85, 2.85, 43.07], [4.35, 3.31, 42.32], [1.86, 5.25, 42.32], [1.86, 2.52, 40.65], [4.36, 0.57, 40.65], [1.86, 0.11, 39.91], [4.36, 2.98, 39.9], [4.36, 0.23, 37.0], [1.85, 2.85, 37.0], [4.35, 3.3, 36.26], [1.86, 5.26, 36.25], [1.85, 2.52, 34.59], [4.35, 0.56, 34.59], [1.85, 0.11, 33.84], [4.35, 2.97, 33.84], [4.34, 0.23, 30.92], [1.85, 2.84, 30.99], [4.35, 3.3, 30.23], [1.84, 5.2, 30.14], [1.83, 2.43, 28.62], [4.32, 0.53, 28.51], [1.83, 0.12, 27.76], [4.34, 2.97, 27.83]], "largest_force_eV_per_A": 0.031}, "notes_on_the_results": {"warnings": ["ZnSnF₆'s bare levels, and so the dipole, are those of its partly filled plane, and may be far from a real surface's. So may the line-up, where the crystals hardly bond."]}, "run_times": ["structure search with the learned potential PET-MAD and D3 (64 atoms): 200 s on 16 vCPUs (AMD EPYC).", "r²SCAN+rVV10 potentials and edges of a bulk crystal in our DFT code, 2 runs (8 atoms): 4 s each on 16 vCPUs (AMD EPYC).", "HSE06 band edges of a bulk crystal in our DFT code, 2 runs (8 atoms): 8 to 13 s each on 16 vCPUs (AMD EPYC).", "r²SCAN+rVV10 relaxation of a slab in our DFT code, 3 runs (24 to 64 atoms): 23 to 150 s each on 16 vCPUs (Intel Xeon).", "r²SCAN+rVV10 single point of a slab in our DFT code, 3 runs (24 to 64 atoms): 17 to 37 s each on 16 vCPUs (Intel Xeon)."]}